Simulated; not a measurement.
{"formula": "Sr3B2Se6", "space_group": "C2/c", "property": "effective masses", "method": {"name": "r²SCAN+rVV10 without spin–orbit coupling or phonons, as the bare bands' conductivity masses, averaged over each edge's carriers at 300 K", "program": "The DFT code and BoltzTraP2 26.3.1", "known_error": "In our tests against HSE06 with spin–orbit coupling, r²SCAN's mean masses were 8% off for the electrons of 12 semiconductors and 13% off for the holes of nine, which were mostly too light."}, "notes": ["A carrier's mass is the harmonic mean over directions.", "The distance to the next band is the least at one k-point, among the states within 0.1 eV of the edge.", "Coordinates of k are in the reciprocal axes of the conventional cell.", "The remaining notes are on the crystal's structure and ground state.", "The gap in r²SCAN+rVV10 is typically 20 to 30% too narrow, by our tests."], "caution": "Some of these results are doubtful; see the notes after them.", "structure": {"cell": {"a": 10.536, "b": 6.936, "c": 16.098, "beta": 102.89}, "sites": [["Sr", "4e", 0, 0.0246, 0.25], ["Sr", "8f", 0.162, 0.4842, 0.5865], ["B", "8f", 0.1379, 0.3873, 0.8654], ["Se", "8f", 0.0717, 0.1884, 0.9328], ["Se", "8f", 0.1108, 0.3428, 0.3935], ["Se", "8f", 0.2229, 0.2946, 0.7773]], "relaxed_in": "r²SCAN+rVV10", "starting_structure": "a guess, made by putting other elements into another crystal's structure, and relaxing or resizing it with learned potentials"}, "values": {"electron_mass_mₑ": 1.8, "electron_masses_by_direction_mₑ": {"at 2° from the normal to the bc plane": 1.1, "along b": 1.7, "at 2° from c": 6.7}, "electron_density_of_states_mass_mₑ": 3.1, "effective_density_of_conduction_states_at_300_K_per_cm3": 1.4e+20, "conduction_bottom_at": "near k = (0.63, 0, 0.19)", "distance_to_the_next_conduction_band_eV": 0.0, "hole_mass_mₑ": 1.3, "hole_masses_by_direction_mₑ": {"along [10−1]": 0.71, "along b": 1.1, "at 25° from [101]": 33}, "hole_density_of_states_mass_mₑ": 3.4, "effective_density_of_valence_states_at_300_K_per_cm3": 1.6e+20, "valence_top_at": "near k = (0.37, 0, 0.31)", "distance_to_the_next_valence_band_eV": 0.06}, "ground_state": {"method": "r²SCAN+rVV10", "program": "dft", "energy_above_hull_meV_per_atom": 16, "magnetic_order": "none"}, "notes_on_the_results": {"notes": ["HSE06 puts the valence top at Γ, so the holes' masses may differ from these."]}, "run_times": {"this_property": ["r²SCAN+rVV10 single point with band energies, 7 runs (22 atoms, 24 k-points): from 10 s (bands at 2 k-points) to 1.7 min (bands at 320 k-points) on 16 vCPUs (AMD EPYC), summing to 6.3 min.", "BoltzTraP2, band interpolation and Boltzmann transport (22 atoms, 5 bands, 729 irreducible k-points): 23 s on 4 vCPUs (AMD EPYC).", "Together these used 1.7 vCPU-hours."]}}